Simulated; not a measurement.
{"formula": "Cs2KScSb2", "space_group": "Ibam", "property": "band gap", "method": {"name": "HSE06, without phonons or spin–orbit coupling, but for the values that name the coupling", "program": "dft", "known_error": "In our tests on 150 semiconductors to which it gave 1 to 4 eV, HSE06 missed the measured gap by 0.3 eV on average, and was up to about 1 eV too narrow in ionic ones."}, "notes": ["HSE06's band edges were sought on its k-mesh, at points where the ground state's bands lie at or near their edges, and where its own levels pointed to a narrower gap. So a place that symmetry doesn't fix is usually taken from those bands, and is only rough.", "The change that spin–orbit coupling makes to the gap is from HSE06 made self-consistent with it.", "Coordinates of k are in the reciprocal axes of the conventional cell."], "values": {"band_gap_eV": 1.79, "gap_type": "indirect, but nearly direct", "valence_top_at": "near k = (0, 0.5, 0)", "conduction_bottom_at": "zone-boundary point k = (0, 1, 0)", "least_direct_gap_eV": 1.8, "least_direct_gap_at": "zone-boundary point k = (0, 1, 0)", "band_gap_with_spin_orbit_eV": 1.76, "least_direct_gap_with_spin_orbit_eV": 1.77}, "structure": {"cell": {"a": 7.991, "b": 17.028, "c": 7.439}, "sites": [["Cs", "8j", 0.232, 0.1788, 0], ["K", "4a", 0, 0, 0.25], ["Sc", "4b", 0.5, 0, 0.25], ["Sb", "8j", 0.1934, 0.4064, 0]], "relaxed_in": "r²SCAN+rVV10", "starting_structure": "a guess, made by putting other elements into another crystal's structure, and relaxing or resizing it with learned potentials"}, "ground_state": {"method": "r²SCAN+rVV10", "program": "dft", "energy_above_hull_meV_per_atom": 0, "band_gap_eV": 1.41, "band_gap_with_spin_orbit_eV": 1.39, "magnetic_order": "none"}, "notes_on_the_results": {"notes": ["At their nearest, the two edges' k-points lie 0.18 Å⁻¹ apart."]}, "run_times": {"this_property": ["HSE06 single point with band energies (12 atoms, 32 k-points, bands at 5 k-points): 36 s on 32 vCPUs (Intel Xeon).", "HSE06 single point with band energies (12 atoms, 9 k-points, bands at 2 k-points): 15 s on 16 vCPUs (Intel Xeon).", "HSE06+SOC single point with band energies (12 atoms, 9 k-points, bands at 2 k-points): 85 s on 32 vCPUs (Intel Xeon).", "Together these used 69 vCPU-minutes."]}}